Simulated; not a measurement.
{"formula": "Ir2AuZn4", "space_group": "Cmmm", "property": "Bader charges", "method": {"name": "r²SCAN, with Bader's analysis of the density", "program": "our DFT code", "known_error": "In our tests on over 100 crystals, our DFT code's and VASP's mean charges of an element differed by 0.01 e in the median, and by about 0.3 e at most, in perchlorates, where our DFT code's match a calculation with all the electrons."}, "notes": ["A Bader charge is not an oxidation state: in a salt it's usually smaller, and in an alloy it also counts how the atoms share the space.", "Our own script averages the atoms' charges, and gives any maximum of the density on a bond between two like atoms of a non-metal or metalloid to those atoms.", "Electrons between the atoms, as in an electride, count as an atom's unless the density has a maximum there.", "The values leave out spin–orbit coupling."], "structure": {"cell": {"a": 5.899, "b": 8.574, "c": 4.244}, "sites": [["Ir", "4i", 0, 0.2667, 0], ["Au", "2c", 0.5, 0, 0.5], ["Zn", "4f", 0.25, 0.25, 0.5], ["Zn", "4g", 0.2116, 0, 0]], "relaxed_in": "r²SCAN", "starting_structure": "a guess, made by putting other elements into another crystal's structure, and relaxing or resizing it with learned potentials"}, "values": {"mean_charges_e": {"Ir": -0.81, "Au": -0.52, "Zn": 0.53}, "mean_basin_volumes_Å3": {"Ir": 19.6, "Au": 19.2, "Zn": 12.2}}, "ground_state": {"method": "r²SCAN", "program": "our DFT code", "energy_above_hull_meV_per_atom": 0, "magnetic_order": "none"}, "run_times": {"this_property": ["Our DFT code, r²SCAN single point with Bader charges (7 atoms, 768 k-points): 25 s on 4 vCPUs (AMD EPYC)."]}}